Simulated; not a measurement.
{"material": "amorphous La₆₂Al₂₂Si₁₆ oxide", "family": "silicate, aluminate and oxynitride glasses", "design": {"Al": 22, "Mg": 0, "Sr": 0, "La": 62, "Y": 0, "Sc": 0, "Ta": 0, "Ti": 0, "nitrogen": 0}, "nominal_atomic_percent": {"La": 24.03, "Al": 8.53, "Si": 6.2, "O": 61.24}, "method": "One small cell of this glass, which a learned potential quenched from the melt. r²SCAN in the DFT code relaxed the atoms without spin, in a cell whose volume the potential had set, and HSE06 was run on the result. A gap lies between a cell's highest filled and lowest empty levels at Γ, so tail and defect states count. The formation energy is from the elements' crystals and O₂ and N₂ molecules, with no correction. The quench is many orders of magnitude faster than any real melt's, and the glass has no hydrogen or pores, so a deposited film may be denser or lighter. This composition may crystallise or unmix when it is really melted.", "check_against_measurements": "None of these values has been checked against measurements.", "atoms_in_the_cell": {"Al": 6, "La": 20, "O": 49, "Si": 5}, "shows_crystalline_order": false, "formation_energy_ev_per_atom": -3.468, "r2scan_gap_ev": 4.097, "hse06_gap_ev": 5.183, "relaxation": {"converged": true, "steps": 5, "energy_change_ev": -0.111, "largest_force_left_ev_per_angstrom": 0.053}, "structure_from_the_learned_potential": {"cubic_cell_side_angstrom": 10.742, "positions_angstrom": {"Al": [[0.0, 10.595, 8.242], [1.436, 7.618, 8.466], [3.188, 6.841, 6.074], [1.033, 2.805, 3.171], [7.11, 6.06, 8.497], [7.074, 0.173, 4.616]], "La": [[10.11, 0.812, 0.816], [8.334, 8.638, 6.447], [9.717, 1.782, 5.374], [10.126, 3.688, 9.14], [9.188, 4.411, 2.192], [0.29, 5.528, 5.898], [2.344, 2.023, 6.643], [4.028, 1.517, 3.238], [6.528, 10.423, 0.894], [9.468, 7.366, 10.123], [4.731, 7.404, 0.277], [6.034, 2.881, 6.616], [1.217, 9.28, 5.04], [4.874, 9.497, 7.736], [3.271, 0.973, 10.148], [2.472, 5.833, 2.673], [3.509, 5.012, 8.75], [5.133, 8.347, 3.928], [8.959, 8.338, 2.932], [6.602, 3.277, 10.466]], "O": [[6.358, 9.669, 5.648], [4.892, 9.607, 10.138], [2.772, 7.265, 4.423], [4.849, 3.123, 8.663], [2.801, 8.009, 1.544], [0.637, 9.054, 2.739], [0.806, 4.481, 3.694], [8.749, 10.271, 4.529], [3.112, 4.983, 0.493], [8.972, 10.663, 7.82], [0.343, 6.197, 8.545], [4.171, 3.861, 3.121], [1.734, 1.766, 4.368], [0.305, 8.952, 8.837], [0.214, 1.103, 9.44], [3.154, 0.273, 7.977], [8.862, 4.893, 4.809], [7.613, 7.757, 8.525], [2.017, 3.221, 9.681], [1.956, 2.745, 1.618], [4.335, 1.859, 5.52], [6.386, 0.588, 7.87], [10.146, 2.185, 2.953], [0.565, 0.243, 6.6], [1.923, 10.581, 0.992], [2.775, 5.173, 6.469], [0.467, 4.628, 0.597], [6.024, 0.116, 3.226], [6.64, 4.311, 1.914], [8.157, 2.498, 8.054], [8.941, 9.588, 0.951], [7.437, 1.789, 5.153], [6.316, 8.355, 1.862], [6.214, 4.745, 4.508], [5.659, 5.762, 9.451], [1.879, 7.806, 6.784], [9.327, 6.608, 1.538], [2.997, 7.337, 9.228], [4.886, 6.236, 2.661], [0.141, 3.347, 6.77], [7.158, 5.452, 6.81], [7.364, 7.137, 4.657], [5.083, 1.648, 0.748], [10.163, 7.755, 5.246], [7.829, 0.883, 10.08], [8.359, 5.278, 9.466], [3.068, 9.912, 3.336], [8.927, 2.972, 0.41], [4.72, 7.556, 6.359]], "Si": [[7.838, 0.936, 8.467], [2.11, 9.388, 2.079], [7.45, 5.6, 5.192], [1.886, 3.895, 0.421], [5.506, 4.759, 2.995]]}}, "structure_relaxed_by_dft": {"cubic_cell_side_angstrom": 10.742, "positions_angstrom": {"Al": [[10.742, 10.616, 8.234], [1.447, 7.634, 8.453], [3.202, 6.815, 6.048], [1.04, 2.793, 3.192], [7.119, 6.073, 8.51], [7.06, 0.182, 4.61]], "La": [[10.116, 0.793, 0.81], [8.316, 8.664, 6.439], [9.681, 1.806, 5.4], [10.124, 3.703, 9.137], [9.201, 4.398, 2.192], [0.314, 5.558, 5.918], [2.354, 2.054, 6.64], [4.037, 1.508, 3.219], [6.539, 10.409, 0.879], [9.454, 7.415, 10.137], [4.701, 7.4, 0.272], [6.032, 2.875, 6.625], [1.249, 9.288, 5.069], [4.865, 9.492, 7.738], [3.278, 0.974, 10.134], [2.472, 5.807, 2.678], [3.49, 4.989, 8.751], [5.151, 8.354, 3.923], [9.009, 8.322, 2.941], [6.552, 3.272, 10.487]], "O": [[6.34, 9.68, 5.645], [4.881, 9.625, 10.15], [2.718, 7.228, 4.412], [4.814, 3.058, 8.65], [2.766, 8.005, 1.538], [0.638, 9.082, 2.773], [0.81, 4.47, 3.718], [8.733, 10.279, 4.524], [3.12, 4.946, 0.485], [8.97, 10.668, 7.807], [0.354, 6.207, 8.513], [4.176, 3.858, 3.151], [1.751, 1.749, 4.378], [0.311, 8.968, 8.816], [0.206, 1.124, 9.428], [3.133, 0.241, 7.961], [8.849, 4.894, 4.804], [7.591, 7.776, 8.553], [1.999, 3.194, 9.686], [1.986, 2.751, 1.648], [4.34, 1.829, 5.525], [6.392, 0.604, 7.853], [10.152, 2.187, 2.954], [0.547, 0.277, 6.588], [1.925, 10.586, 1.017], [2.798, 5.154, 6.485], [0.468, 4.602, 0.608], [6.008, 0.09, 3.221], [6.637, 4.308, 1.951], [8.173, 2.497, 8.027], [8.978, 9.534, 0.93], [7.42, 1.802, 5.13], [6.296, 8.35, 1.804], [6.192, 4.768, 4.543], [5.658, 5.737, 9.43], [1.889, 7.787, 6.763], [9.373, 6.614, 1.535], [3.025, 7.343, 9.176], [4.889, 6.238, 2.676], [0.168, 3.376, 6.797], [7.188, 5.487, 6.819], [7.379, 7.146, 4.654], [5.073, 1.645, 0.759], [10.173, 7.79, 5.261], [7.839, 0.872, 10.064], [8.371, 5.291, 9.471], [3.083, 9.893, 3.347], [8.895, 2.969, 0.42], [4.71, 7.589, 6.294]], "Si": [[7.843, 0.943, 8.456], [2.106, 9.387, 2.095], [7.449, 5.614, 5.199], [1.888, 3.867, 0.425], [5.5, 4.765, 3.02]]}}, "run_times": ["a learned potential's quench at 7 K/ps in LAMMPS, 4 melts to a run, 4 runs (400 atoms): 2,825 to 2,865 s each on 4 vCPUs (AMD EPYC).", "a learned potential's quench of 6 small cells in LAMMPS (80 atoms): 199 s on 4 vCPUs (AMD EPYC).", "r²SCAN relaxation, 6 runs (80 atoms): 41 to 93 s each on 16 vCPUs (Intel Xeon).", "r²SCAN single point, 6 runs (80 atoms): 11 to 22 s each on 16 vCPUs (AMD EPYC, Intel Xeon).", "HSE06 single point, 6 runs (80 atoms): 14 to 39 s each on 16 vCPUs (AMD EPYC, Intel Xeon)."]}